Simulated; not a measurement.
{"formula": "Sr5MnN5", "space_group": "C2/m", "property": "band gap", "method": {"name": "HSE06, without phonons or spin–orbit coupling", "program": "dft", "known_error": "In our tests on 44 magnetic insulators of 3d metals, HSE06 missed the measured gap, mostly an edge of absorption, by 0.7 eV on average, and was usually too wide."}, "notes": ["Whether the gap is direct is judged in the zone of the magnetic cell, which is twice as large as the crystal's primitive cell and folds its bands.", "HSE06 can hold up moments and open a false gap in a compound that is really a metal, as many with one d electron or a mixed valence are.", "The remaining notes are on the crystal's structure and ground state.", "r²SCAN can choose the wrong magnetic order, or give one to a crystal that really has none."], "caution": "The crystal's structure or ground state is in some doubt; see the notes after the results.", "structure": {"cell": {"a": 9.985, "b": 11.165, "c": 8.908, "beta": 110.56}, "sites": [["Sr", "4i", 0.0741, 0, 0.1986], ["Sr", "4i", 0.3354, 0, 0.0101], ["Sr", "4i", 0.3892, 0, 0.6135], ["Sr", "8j", 0.1733, 0.2685, 0.7584], ["Mn", "4g", 0, 0.2432, 0], ["N", "4i", 0.3432, 0, 0.3152], ["N", "8j", 0.0659, 0.3322, 0.169], ["N", "8j", 0.1326, 0.1487, 0.9868]], "relaxed_in": "r²SCAN", "starting_structure": "a guess, made by putting other elements into another crystal's structure, and relaxing or resizing it with learned potentials"}, "values": {"band_gap_eV": 0.54, "gap_type": "direct", "least_direct_gap_eV": 0.54, "sizes_of_the_largest_moments_within_atomic_spheres_μB": {"Mn": 0.95}}, "ground_state": {"method": "r²SCAN", "program": "dft", "energy_above_hull_meV_per_atom": 0, "band_gap_eV": 0.07, "magnetic_order": "antiferromagnetic"}, "notes_on_the_results": {"notes": ["The remaining notes are on the crystal's structure and ground state.", "Calculated moments can open a gap as narrow as this crystal's in one that is really a metal, as r²SCAN's do in TaSe₂, though a real gap may also be wider."]}, "run_times": {"this_property": ["HSE06 single point with band energies, 2 runs (44 atoms, 9 k-points, spin-polarised): 3.0 min (bands at 9 k-points) and 3.8 min (bands at 7 k-points) on 32 vCPUs (AMD EPYC).", "PBEsol+U single point, 4 runs (44 atoms, 4 k-points, spin-polarised): 27 to 77 s each on 4 vCPUs (AMD EPYC), summing to 3.1 min.", "PBEsol+U search for the lowest filling of the orbitals (44 atoms, 4 k-points, spin-polarised, light settings): 3.8 min on 4 vCPUs (AMD EPYC).", "HSE06 single point with band energies (44 atoms, 9 k-points, bands at 9 k-points, spin-polarised): 31 min on 32 vCPUs (AMD EPYC).", "Together these used 20 vCPU-hours."]}}